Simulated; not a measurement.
{"material": "R-3m Bi₂GeTe₄(0001) on Imma MgB₇(001)", "family": "junctions of semiconductors and insulators", "design": {"substrate": "MgB7", "film": "Bi2GeTe4", "fit": 1}, "method": "One abrupt interface between two stoichiometric slabs in vacuum, at 0 K, with the film strained to the substrate. Indices are on the axes of each space group's standard setting. Each crystal was relaxed beforehand in r²SCAN+rVV10 in VASP. The learned potential PET-MAD ranked its faces and endings, and with D3 chose the arrangement, and but for magnetic metals and some other magnets set the film's thinning and inner displacements and each slab's far face, which DFT holds as they are. r²SCAN+rVV10 in our DFT code (PAW, 480 eV, dipole correction) relaxed up to 6 Å on each side of the interface, and the same atoms of each slab alone, for up to three pairs of endings. The values are those of the pair with the highest work of separation less the cost of its two cuts, which is the potential's less what the bare slabs gain in DFT. Band edges are those of the unstrained bulk crystals in HSE06, plus any spin–orbit shift, lined up by the atoms' potentials in each slab's middle, and followed to the interface along any field there. The spin–orbit shifts of Bi₂GeTe₄ are HSE06's own, on that build. They're how far the whole zone's edges move, against the mean potential, when the coupling is turned on.", "check_against_measurements": {"summary": "The valence offsets were compared with published measurements on 103 pairs, whatever face was measured, and the conduction offsets on 40, many of them derived from measured gaps. They were 0.91 and 0.93 eV off (root mean square). Half of the valence offsets were within 0.38 eV, but 19 missed by over 1 eV, and the worst by 3.9 eV. Sorted afterwards, those with a face that is said to be made neutral by a partly filled plane, or with a warning of a field, did no better than predicting no change, and those with a gap of over 6 eV were about 1.2 eV off. The work and the dipole are unchecked. About a fifth of the library was added after this comparison: most of its magnets, ordered alloys and semimetals, every crystal of over 24 atoms, and those with Pr, Nd or a noble gas.", "properties": {"valence offset": {"bar": "missed, with a mean error in a change of 0.92 eV, against a bar of 0.35 and 1.76 for predicting no change", "least_change_taken_as_resolved": "0.95 eV"}, "conduction offset": {"bar": "missed, with a mean error in a change of 0.70 eV, against a bar of 0.35 and 1.42 for predicting no change", "least_change_taken_as_resolved": "0.95 eV"}}}, "known_limit": "Our DFT code often warns that a k-mesh, which is shifted off Γ, lacks the crystal's symmetry. For 107 bulk crystals with that warning, the HSE06 gaps were within 0.1 eV of VASP's. Its effect on the slabs is untested.", "warnings": ["Only those faces of MgB₇ that have small cells were tried, so it may have one of lower energy.", "Nothing tests how far the two crystals would react in time, or whether this interface could be grown. Other faces, endings or oxygen contents can give very different values."], "caution": "Some of these results are doubtful; see the notes after them.", "substrate": {"formula": "MgB7", "space_group": "Imma", "lattice_lengths_A": [5.954, 10.416, 8.092], "face": "(001)", "cells_in_the_ending": 1, "outer_planes_before_relaxing": "Mg, B₆ at 0.7 Å, MgB₂ at 1.0 Å, B₆ at 1.7 Å (the cut goes through a plane of Mg₂, and leaves it partly filled, with Mg)", "on_the_relaxed_bare_face": "each element's outermost atom lies at a depth of 0.0 Å for Mg and 0.8 Å for B", "hse06_gap_eV": 2.15, "r2scan_rvv10_gap_without_spin_orbit_coupling_eV": 1.67, "spin_orbit_coupling_included": false, "bare_ionisation_energy_eV": 5.4, "bare_electron_affinity_eV": 3.25}, "film": {"formula": "Bi2GeTe4", "space_group": "R-3m", "lattice_lengths_A": [4.333, 4.333, 42.277], "face": "(0001)", "cells_in_the_ending": 1, "outer_planes_before_relaxing": "Te, Bi at 1.7 Å", "on_the_relaxed_bare_face": "each element's outermost atom lies at a depth of 0.0 Å for Te, 1.6 Å for Bi and 5.3 Å for Ge", "note": "The lattice lengths are the unstrained crystal's, and the bare levels the strained film's.", "hse06_gap_eV": 0.11, "r2scan_rvv10_gap_without_spin_orbit_coupling_eV": 0.88, "spin_orbit_coupling_included": true, "bare_ionisation_energy_eV": 5.28, "bare_electron_affinity_eV": 5.17}, "fit": "7 cells of Bi₂GeTe₄(0001) on 2 of MgB₇(001), with [5-4-10] along [100], in 124.0 Å² and 354 atoms; the film is strained by +4.9% and +3.9% in the plane and −4.7% along its normal", "values": {"valence_offset_eV": 0.72, "conduction_offset_eV": -1.32, "work_of_separation_J_per_m2": 1.44, "shortest_distance_across_A": 2.24, "interface_dipole_eV": 0.6, "alignment": "straddling (type I), with the lower conduction edge in Bi₂GeTe₄ and the higher valence edge in Bi₂GeTe₄"}, "standard_errors": {}, "definitions": {"valence_offset_eV": "The film's valence edge less the substrate's.", "conduction_offset_eV": "The film's conduction edge less the substrate's.", "work_of_separation_J_per_m2": "The energy to part the interface into two relaxed slabs, with the film still strained.", "shortest_distance_across_A": "The shortest distance between an atom of the substrate and one of the film.", "interface_dipole_eV": "How far joining raises the film's levels against the substrate's, from where a common vacuum level puts them."}, "search": ["the learned potential PET-MAD, with D3's dispersion, relaxed 32 placings, and has a work of separation of 1.48 J/m² for this one", "MgB₇ ends, before relaxing and in one cell of its face, in Mg, B₆ at 0.7 Å, MgB₂ at 1.0 Å, B₆ at 1.7 Å (the cut goes through a plane of Mg₂, and leaves it partly filled, with Mg)", "Bi₂GeTe₄ ends, before relaxing and in one cell of its face, in Te, Bi at 1.7 Å"], "other_endings": [], "bonding": "shortest distance across 2.24 Å (Te–B, the film's atom first); contacts within 1.17 times their covalent radii and 0.7 Å of both atoms' shortest: Te–B 8.9 per nm² at 2.24–2.45 Å, Bi–B 0.8 per nm² at 2.47 Å, Te–Mg 4.8 per nm² at 2.71–2.97 Å, Bi–Mg 1.6 per nm² at 3.02–3.26 Å", "structure": {"cell_A": [[-11.909, 0.0, 0.0], [-5.954, -10.416, 0.0], [0.0, 0.0, 56.0]], "symbols": "Mg B B B B B B Mg B B B B B B B B B B B B B B B B Mg B B B B B B Mg Mg B B B B B B Mg B B B B B B B B B B B B B B B B Mg B B B B B B Mg Mg B B B B B B Mg B B B B B B B B B B B B B B B B Mg B B B B B B Mg Mg B B B B B B Mg B B B B B B B B B B B B B B B B Mg B B B B B B Mg Mg B B B B B B Mg B B B B B B B B B B B B B B B B Mg B B B B B B Mg Mg B B B B B B Mg B B B B B B B B B B B B B B B B Mg B B B B B B Mg Mg B B B B B B Mg B B B B B B B B B B B B B B B B Mg B B B B B B Mg Mg B B B B B B Mg B B B B B B B B B B B B B B B B Mg B B B B B B Mg Te Bi Te Ge Te Bi Te Te Bi Te Ge Te Bi Te Te Bi Te Ge Te Bi Te Te Bi Te Ge Te Bi Te Te Bi Te Ge Te Bi Te Te Bi Te Ge Te Bi Te Te Bi Te Ge Te Bi Te Te Bi Te Ge Te Bi Te Te Bi Te Ge Te Bi Te Te Bi Te Ge Te Bi Te Te Bi Te Ge Te Bi Te Te Bi Te Ge Te Bi Te Te Bi Te Ge Te Bi Te Te Bi Te Ge Te Bi Te", "substrate_atoms": 256, "positions_from_the_learned_potential_A": [[-7.69, -7.81, 7.02], [-8.93, -9.62, 7.63], [-8.94, -6.0, 7.62], [-9.78, -0.63, 7.79], [-8.1, -4.56, 7.79], [-8.1, -0.65, 7.79], [-9.78, -4.58, 7.79], [-5.89, -2.63, 7.88], [-11.89, -6.98, 8.26], [-5.94, -8.64, 8.26], [-7.4, -9.6, 8.56], [-10.45, -6.06, 8.54], [-10.45, -9.56, 8.54], [-7.41, -6.03, 8.56], [-8.94, -1.75, 8.87], [-8.94, -3.46, 8.87], [-8.94, -8.67, 9.15], [-8.94, -6.96, 9.15], [-10.45, -0.8, 9.37], [-7.42, -4.39, 9.38], [-7.42, -0.82, 9.38], [-10.45, -4.41, 9.38], [-11.91, -3.69, 9.95], [-11.91, -1.53, 9.94], [-5.9, -7.81, 10.4], [-8.0, -9.74, 10.29], [-9.86, -5.89, 10.28], [-9.86, -9.74, 10.28], [-8.01, -5.89, 10.29], [-8.93, -0.83, 10.43], [-8.93, -4.38, 10.43], [-10.41, -2.6, 11.03], [-7.45, -2.6, 11.04], [-11.91, -4.34, 11.62], [-11.91, -0.86, 11.62], [-6.89, -5.87, 11.71], [-10.97, -9.76, 11.72], [-10.97, -5.87, 11.72], [-6.9, -9.75, 11.72], [-8.93, -7.81, 11.94], [-8.93, -1.48, 12.1], [-8.93, -3.73, 12.1], [-10.44, -4.39, 12.68], [-7.43, -0.81, 12.68], [-7.43, -4.39, 12.68], [-10.44, -0.81, 12.68], [-11.91, -6.94, 12.84], [-11.91, -8.68, 12.84], [-11.91, -3.48, 13.24], [-11.91, -1.73, 13.24], [-7.43, -6.02, 13.4], [-10.44, -9.6, 13.4], [-10.44, -6.02, 13.4], [-7.43, -9.6, 13.4], [-8.93, -8.94, 13.97], [-8.93, -6.68, 13.97], [-8.93, -2.6, 14.14], [-10.98, -4.54, 14.36], [-6.88, -0.67, 14.36], [-6.88, -4.54, 14.36], [-10.98, -0.67, 14.36], [-11.91, -6.07, 14.47], [-5.95, -9.56, 14.47], [-7.44, -7.81, 15.06], [-10.42, -7.81, 15.06], [-8.93, -9.56, 15.66], [-8.93, -6.07, 15.66], [-9.86, -0.67, 15.76], [-8.0, -4.54, 15.76], [-8.0, -0.67, 15.76], [-9.86, -4.54, 15.76], [-5.95, -2.6, 15.99], [-11.91, -6.68, 16.15], [-11.91, -8.94, 16.15], [-7.46, -9.6, 16.72], [-10.4, -6.02, 16.72], [-10.4, -9.6, 16.72], [-7.46, -6.02, 16.72], [-8.93, -1.73, 16.89], [-8.93, -3.48, 16.89], [-8.93, -8.68, 17.28], [-8.93, -6.94, 17.28], [-10.4, -0.81, 17.45], [-7.46, -4.39, 17.45], [-7.46, -0.81, 17.45], [-10.4, -4.39, 17.45], [-11.91, -3.73, 18.02], [-11.91, -1.48, 18.02], [-11.66, -7.8, 18.2], [-8.01, -9.78, 18.41], [-9.87, -5.88, 18.4], [-9.87, -9.76, 18.42], [-8.0, -5.86, 18.4], [-8.93, -0.87, 18.49], [-8.93, -4.35, 18.51], [-10.42, -2.6, 19.11], [-7.45, -2.6, 19.09], [-11.89, -4.36, 19.68], [-11.9, -0.85, 19.68], [-6.91, -5.87, 19.81], [-10.97, -9.75, 19.86], [-10.97, -5.88, 19.8], [-6.92, -9.8, 19.83], [-8.67, -7.85, 19.76], [-8.93, -1.5, 20.19], [-8.92, -3.74, 20.2], [-10.39, -4.46, 20.76], [-7.47, -0.76, 20.73], [-7.44, -4.46, 20.82], [-10.39, -0.75, 20.68], [-6.0, -7.0, 20.84], [-11.95, -8.62, 20.85], [-11.8, -3.48, 21.24], [-11.76, -1.73, 21.25], [-7.5, -6.13, 21.52], [-10.49, -9.51, 21.6], [-10.44, -6.13, 21.51], [-7.48, -9.64, 21.58], [-8.97, -8.7, 21.91], [-8.97, -7.04, 21.83], [-8.63, -2.91, 22.26], [-11.0, -4.69, 22.39], [-7.09, -0.4, 22.38], [-6.84, -4.74, 22.49], [-10.84, -0.5, 22.33], [-12.0, -6.15, 22.46], [-5.93, -9.5, 22.47], [-9.26, -7.38, 24.1], [-13.64, -7.81, 7.02], [-14.89, -9.62, 7.63], [-14.89, -6.0, 7.62], [-3.82, -0.63, 7.79], [-14.05, -4.56, 7.79], [-2.14, -0.65, 7.79], [-3.83, -4.58, 7.79], [-11.84, -2.63, 7.88], [-5.94, -6.98, 8.26], [-11.89, -8.64, 8.26], [-13.36, -9.6, 8.56], [-4.5, -6.06, 8.54], [-16.41, -9.56, 8.54], [-13.36, -6.03, 8.56], [-2.98, -1.75, 8.87], [-2.99, -3.46, 8.87], [-14.89, -8.67, 9.15], [-14.89, -6.96, 9.15], [-4.49, -0.8, 9.37], [-13.38, -4.39, 9.38], [-1.47, -0.82, 9.38], [-4.49, -4.41, 9.38], [-5.96, -3.69, 9.95], [-5.96, -1.53, 9.94], [-11.86, -7.81, 10.4], [-13.96, -9.74, 10.29], [-3.91, -5.89, 10.28], [-15.82, -9.74, 10.28], [-13.96, -5.89, 10.29], [-2.98, -0.83, 10.43], [-2.98, -4.38, 10.43], [-4.46, -2.6, 11.03], [-1.5, -2.6, 11.04], [-5.95, -4.34, 11.62], [-5.95, -0.86, 11.62], [-12.85, -5.87, 11.71], [-16.92, -9.76, 11.72], [-5.01, -5.87, 11.72], [-12.85, -9.75, 11.72], [-14.89, -7.81, 11.94], [-2.98, -1.48, 12.1], [-2.98, -3.73, 12.1], [-4.48, -4.39, 12.68], [-1.47, -0.81, 12.68], [-13.38, -4.39, 12.68], [-4.48, -0.81, 12.68], [-5.95, -6.94, 12.84], [-5.95, -8.68, 12.84], [-5.95, -3.48, 13.24], [-5.95, -1.73, 13.24], [-13.38, -6.02, 13.4], [-16.39, -9.6, 13.4], [-4.48, -6.02, 13.4], [-13.38, -9.6, 13.4], [-14.89, -8.94, 13.97], [-14.89, -6.68, 13.97], [-2.98, -2.6, 14.14], [-5.03, -4.54, 14.36], [-0.93, -0.67, 14.36], [-12.84, -4.54, 14.36], [-5.03, -0.67, 14.36], [-5.95, -6.07, 14.47], [-11.91, -9.56, 14.47], [-13.4, -7.81, 15.06], [-16.37, -7.81, 15.06], [-14.89, -9.56, 15.66], [-14.89, -6.07, 15.66], [-3.9, -0.67, 15.76], [-13.96, -4.54, 15.76], [-2.05, -0.67, 15.76], [-3.9, -4.54, 15.76], [-11.91, -2.6, 15.99], [-5.95, -6.68, 16.15], [-5.95, -8.94, 16.15], [-13.42, -9.6, 16.72], [-4.45, -6.02, 16.72], [-16.36, -9.6, 16.72], [-13.42, -6.02, 16.72], [-2.98, -1.73, 16.89], [-2.98, -3.48, 16.89], [-14.89, -8.68, 17.28], [-14.89, -6.94, 17.28], [-4.45, -0.81, 17.45], [-13.42, -4.39, 17.45], [-1.51, -0.81, 17.45], [-4.45, -4.39, 17.45], [-5.95, -3.73, 18.02], [-5.95, -1.48, 18.02], [-5.76, -7.83, 18.2], [-13.94, -9.77, 18.37], [-3.93, -5.86, 18.4], [-15.83, -9.75, 18.38], [-13.95, -5.84, 18.39], [-3.0, -0.86, 18.54], [-2.99, -4.33, 18.52], [-4.47, -2.6, 19.12], [-1.5, -2.6, 19.13], [-5.96, -4.35, 19.75], [-5.97, -0.86, 19.75], [-12.86, -5.83, 19.79], [-16.95, -9.74, 19.76], [-5.04, -5.88, 19.8], [-12.84, -9.74, 19.76], [-14.59, -7.8, 19.64], [-2.99, -1.53, 20.31], [-2.98, -3.68, 20.26], [-4.48, -4.45, 20.81], [-1.44, -0.84, 20.8], [-13.36, -4.37, 20.74], [-4.54, -0.76, 20.89], [-11.95, -6.92, 20.86], [-6.0, -8.7, 20.87], [-5.99, -3.53, 21.43], [-6.06, -1.68, 21.44], [-13.47, -5.99, 21.49], [-16.37, -9.49, 21.41], [-4.49, -6.14, 21.46], [-13.49, -9.45, 21.37], [-14.94, -8.57, 21.7], [-14.91, -6.93, 21.72], [-3.83, -2.61, 22.3], [-5.09, -4.81, 22.45], [-0.7, -0.72, 22.4], [-12.72, -4.49, 22.34], [-5.3, -0.44, 22.56], [-6.0, -6.31, 22.42], [-12.09, -9.32, 22.44], [-15.06, -7.56, 23.92], [-6.48, -0.14, 48.98], [-4.77, -5.11, 47.33], [-5.61, -2.63, 45.31], [-6.45, -0.17, 43.7], [-4.75, -5.12, 42.09], [-5.59, -2.64, 40.1], [-6.44, -0.16, 38.46], [-8.16, -2.14, 35.52], [-5.6, -2.64, 33.88], [-6.46, -0.16, 31.88], [-3.89, -0.66, 30.28], [-5.55, -2.65, 28.67], [-6.87, -1.72, 26.19], [-4.49, -0.77, 24.67], [-7.33, -4.61, 48.98], [-5.62, -9.58, 47.33], [-6.47, -7.1, 45.31], [-7.3, -4.63, 43.7], [-5.6, -9.58, 42.09], [-6.44, -7.11, 40.1], [-7.29, -4.63, 38.46], [-9.01, -6.6, 35.52], [-6.45, -7.11, 33.88], [-7.31, -4.62, 31.88], [-4.74, -5.13, 30.28], [-6.55, -7.28, 28.37], [-7.11, -4.57, 24.94], [-4.06, -4.77, 24.51], [-10.73, -1.63, 48.98], [-9.02, -6.6, 47.33], [-9.87, -4.12, 45.31], [-10.7, -1.66, 43.7], [-9.0, -6.61, 42.09], [-9.84, -4.13, 40.1], [-10.69, -1.65, 38.46], [-12.42, -3.63, 35.52], [-9.85, -4.13, 33.88], [-10.71, -1.65, 31.88], [-8.15, -2.15, 30.28], [-9.92, -3.99, 28.42], [-11.07, -1.65, 26.92], [-8.97, -0.6, 23.86], [-11.59, -6.1, 48.98], [-3.92, -0.65, 47.33], [-10.72, -8.58, 45.31], [-11.55, -6.12, 43.7], [-3.9, -0.65, 42.09], [-10.7, -8.6, 40.1], [-11.54, -6.11, 38.46], [-13.27, -8.09, 35.52], [-10.71, -8.59, 33.88], [-11.56, -6.11, 31.88], [-9.0, -6.62, 30.28], [-10.55, -8.64, 28.62], [-12.0, -5.53, 26.71], [-10.1, -4.36, 24.44], [-3.08, -3.12, 48.98], [-13.27, -8.09, 47.33], [-14.12, -5.61, 45.31], [-3.04, -3.14, 43.7], [-13.25, -8.09, 42.09], [-14.1, -5.62, 40.1], [-3.04, -3.14, 38.46], [-4.76, -5.12, 35.52], [-14.11, -5.62, 33.88], [-3.05, -3.13, 31.88], [-12.4, -3.64, 30.28], [-14.21, -5.8, 28.76], [-1.88, -3.04, 26.47], [-13.38, -2.59, 23.62], [-15.84, -7.58, 48.98], [-8.17, -2.14, 47.33], [-14.97, -10.07, 45.31], [-15.8, -7.61, 43.7], [-8.15, -2.14, 42.09], [-14.95, -10.08, 40.1], [-15.8, -7.6, 38.46], [-5.61, -9.58, 35.52], [-14.96, -10.08, 33.88], [-15.81, -7.6, 31.88], [-13.25, -8.1, 30.28], [-14.93, -10.03, 28.66], [-15.78, -7.72, 27.08], [-12.15, -7.74, 24.08], [-8.18, -9.07, 48.98], [-12.42, -3.63, 47.33], [-1.36, -1.14, 45.31], [-8.15, -9.1, 43.7], [-12.4, -3.63, 42.09], [-1.34, -1.16, 40.1], [-8.14, -9.09, 38.46], [-3.91, -0.65, 35.52], [-1.35, -1.15, 33.88], [-8.16, -9.09, 31.88], [-5.59, -9.59, 30.28], [-1.22, -1.13, 28.95], [-8.46, -8.88, 26.56], [-5.98, -7.95, 24.07]], "relaxed_positions_A": [[-7.69, -7.81, 7.02], [-8.93, -9.62, 7.63], [-8.94, -6.0, 7.62], [-9.78, -0.63, 7.79], [-8.1, -4.56, 7.79], [-8.1, -0.65, 7.79], [-9.78, -4.58, 7.79], [-5.89, -2.63, 7.88], [-11.89, -6.98, 8.26], [-5.94, -8.64, 8.26], [-7.4, -9.6, 8.56], [-10.45, -6.06, 8.54], [-10.45, -9.56, 8.54], [-7.41, -6.03, 8.56], [-8.94, -1.75, 8.87], [-8.94, -3.46, 8.87], [-8.94, -8.67, 9.15], [-8.94, -6.96, 9.15], [-10.45, -0.8, 9.37], [-7.42, -4.39, 9.38], [-7.42, -0.82, 9.38], [-10.45, -4.41, 9.38], [-11.91, -3.69, 9.95], [-11.91, -1.53, 9.94], [-5.9, -7.81, 10.4], [-8.0, -9.74, 10.29], [-9.86, -5.89, 10.28], [-9.86, -9.74, 10.28], [-8.01, -5.89, 10.29], [-8.93, -0.83, 10.43], [-8.93, -4.38, 10.43], [-10.41, -2.6, 11.03], [-7.45, -2.6, 11.04], [-11.91, -4.34, 11.62], [-11.91, -0.86, 11.62], [-6.89, -5.87, 11.71], [-10.97, -9.76, 11.72], [-10.97, -5.87, 11.72], [-6.9, -9.75, 11.72], [-8.93, -7.81, 11.94], [-8.93, -1.48, 12.1], [-8.93, -3.73, 12.1], [-10.44, -4.39, 12.68], [-7.43, -0.81, 12.68], [-7.43, -4.39, 12.68], [-10.44, -0.81, 12.68], [-11.91, -6.94, 12.84], [-11.91, -8.68, 12.84], [-11.91, -3.48, 13.24], [-11.91, -1.73, 13.24], [-7.43, -6.02, 13.4], [-10.44, -9.6, 13.4], [-10.44, -6.02, 13.4], [-7.43, -9.6, 13.4], [-8.93, -8.94, 13.97], [-8.93, -6.68, 13.97], [-8.93, -2.6, 14.14], [-10.98, -4.54, 14.36], [-6.88, -0.67, 14.36], [-6.88, -4.54, 14.36], [-10.98, -0.67, 14.36], [-11.91, -6.07, 14.47], [-5.95, -9.56, 14.47], [-7.44, -7.81, 15.06], [-10.42, -7.81, 15.06], [-8.93, -9.56, 15.66], [-8.93, -6.07, 15.66], [-9.86, -0.67, 15.76], [-8.0, -4.54, 15.76], [-8.0, -0.67, 15.76], [-9.86, -4.54, 15.76], [-5.95, -2.6, 15.99], [-11.91, -6.68, 16.15], [-11.91, -8.94, 16.15], [-7.46, -9.6, 16.72], [-10.4, -6.02, 16.72], [-10.4, -9.6, 16.72], [-7.46, -6.02, 16.72], [-8.93, -1.73, 16.89], [-8.93, -3.48, 16.89], [-8.93, -8.68, 17.28], [-8.93, -6.94, 17.28], [-10.4, -0.81, 17.45], [-7.46, -4.39, 17.45], [-7.46, -0.81, 17.45], [-10.4, -4.39, 17.45], [-11.91, -3.73, 18.02], [-11.91, -1.48, 18.02], [-11.61, -7.81, 18.2], [-8.01, -9.78, 18.41], [-9.86, -5.87, 18.4], [-9.86, -9.77, 18.42], [-8.0, -5.86, 18.4], [-8.93, -0.87, 18.49], [-8.93, -4.35, 18.51], [-10.43, -2.61, 19.15], [-7.44, -2.61, 19.14], [-11.89, -4.36, 19.69], [-11.9, -0.85, 19.69], [-6.91, -5.88, 19.82], [-10.97, -9.74, 19.85], [-10.98, -5.89, 19.81], [-6.91, -9.79, 19.84], [-8.58, -7.85, 19.78], [-8.93, -1.45, 20.18], [-8.93, -3.78, 20.19], [-10.4, -4.47, 20.76], [-7.47, -0.76, 20.74], [-7.45, -4.46, 20.83], [-10.39, -0.74, 20.7], [-6.0, -7.0, 20.86], [-11.95, -8.63, 20.84], [-11.82, -3.49, 21.27], [-11.78, -1.72, 21.27], [-7.5, -6.15, 21.53], [-10.48, -9.5, 21.59], [-10.44, -6.14, 21.51], [-7.48, -9.62, 21.6], [-8.97, -8.7, 21.9], [-8.98, -7.03, 21.82], [-8.81, -2.94, 22.25], [-11.01, -4.69, 22.41], [-7.06, -0.42, 22.39], [-6.85, -4.73, 22.5], [-10.86, -0.5, 22.34], [-11.99, -6.16, 22.47], [-5.93, -9.49, 22.5], [-9.23, -7.29, 24.11], [-13.64, -7.81, 7.02], [-14.89, -9.62, 7.63], [-14.89, -6.0, 7.62], [-3.82, -0.63, 7.79], [-14.05, -4.56, 7.79], [-2.14, -0.65, 7.79], [-3.83, -4.58, 7.79], [-11.84, -2.63, 7.88], [-5.94, -6.98, 8.26], [-11.89, -8.64, 8.26], [-13.36, -9.6, 8.56], [-4.5, -6.06, 8.54], [-16.41, -9.56, 8.54], [-13.36, -6.03, 8.56], [-2.98, -1.75, 8.87], [-2.99, -3.46, 8.87], [-14.89, -8.67, 9.15], [-14.89, -6.96, 9.15], [-4.49, -0.8, 9.37], [-13.38, -4.39, 9.38], [-1.47, -0.82, 9.38], [-4.49, -4.41, 9.38], [-5.96, -3.69, 9.95], [-5.96, -1.53, 9.94], [-11.86, -7.81, 10.4], [-13.96, -9.74, 10.29], [-3.91, -5.89, 10.28], [-15.82, -9.74, 10.28], [-13.96, -5.89, 10.29], [-2.98, -0.83, 10.43], [-2.98, -4.38, 10.43], [-4.46, -2.6, 11.03], [-1.5, -2.6, 11.04], [-5.95, -4.34, 11.62], [-5.95, -0.86, 11.62], [-12.85, -5.87, 11.71], [-16.92, -9.76, 11.72], [-5.01, -5.87, 11.72], [-12.85, -9.75, 11.72], [-14.89, -7.81, 11.94], [-2.98, -1.48, 12.1], [-2.98, -3.73, 12.1], [-4.48, -4.39, 12.68], [-1.47, -0.81, 12.68], [-13.38, -4.39, 12.68], [-4.48, -0.81, 12.68], [-5.95, -6.94, 12.84], [-5.95, -8.68, 12.84], [-5.95, -3.48, 13.24], [-5.95, -1.73, 13.24], [-13.38, -6.02, 13.4], [-16.39, -9.6, 13.4], [-4.48, -6.02, 13.4], [-13.38, -9.6, 13.4], [-14.89, -8.94, 13.97], [-14.89, -6.68, 13.97], [-2.98, -2.6, 14.14], [-5.03, -4.54, 14.36], [-0.93, -0.67, 14.36], [-12.84, -4.54, 14.36], [-5.03, -0.67, 14.36], [-5.95, -6.07, 14.47], [-11.91, -9.56, 14.47], [-13.4, -7.81, 15.06], [-16.37, -7.81, 15.06], [-14.89, -9.56, 15.66], [-14.89, -6.07, 15.66], [-3.9, -0.67, 15.76], [-13.96, -4.54, 15.76], [-2.05, -0.67, 15.76], [-3.9, -4.54, 15.76], [-11.91, -2.6, 15.99], [-5.95, -6.68, 16.15], [-5.95, -8.94, 16.15], [-13.42, -9.6, 16.72], [-4.45, -6.02, 16.72], [-16.36, -9.6, 16.72], [-13.42, -6.02, 16.72], [-2.98, -1.73, 16.89], [-2.98, -3.48, 16.89], [-14.89, -8.68, 17.28], [-14.89, -6.94, 17.28], [-4.45, -0.81, 17.45], [-13.42, -4.39, 17.45], [-1.51, -0.81, 17.45], [-4.45, -4.39, 17.45], [-5.95, -3.73, 18.02], [-5.95, -1.48, 18.02], [-5.69, -7.82, 18.2], [-13.95, -9.77, 18.37], [-3.92, -5.86, 18.4], [-15.82, -9.76, 18.39], [-13.96, -5.84, 18.39], [-2.99, -0.87, 18.54], [-2.99, -4.34, 18.52], [-4.47, -2.6, 19.13], [-1.48, -2.6, 19.16], [-5.97, -4.36, 19.76], [-5.96, -0.85, 19.75], [-12.85, -5.83, 19.8], [-16.96, -9.73, 19.78], [-5.05, -5.89, 19.81], [-12.83, -9.74, 19.76], [-14.49, -7.8, 19.66], [-2.99, -1.49, 20.29], [-2.99, -3.72, 20.24], [-4.48, -4.47, 20.8], [-1.44, -0.83, 20.81], [-13.37, -4.38, 20.76], [-4.53, -0.75, 20.87], [-11.96, -6.93, 20.86], [-6.0, -8.7, 20.88], [-5.99, -3.54, 21.43], [-6.05, -1.68, 21.43], [-13.46, -6.02, 21.5], [-16.37, -9.48, 21.44], [-4.5, -6.15, 21.48], [-13.48, -9.45, 21.39], [-14.93, -8.58, 21.69], [-14.92, -6.93, 21.69], [-3.77, -2.62, 22.24], [-5.1, -4.79, 22.45], [-0.71, -0.7, 22.43], [-12.74, -4.5, 22.37], [-5.28, -0.46, 22.56], [-6.0, -6.31, 22.45], [-12.06, -9.34, 22.43], [-15.02, -7.45, 23.89], [-6.48, 0.18, 49.05], [-4.77, -4.78, 47.41], [-5.62, -2.3, 45.38], [-6.45, 0.16, 43.77], [-4.75, -4.79, 42.16], [-5.59, -2.32, 40.17], [-6.44, 0.17, 38.53], [-8.17, -1.81, 35.59], [-5.6, -2.31, 33.95], [-6.46, 0.17, 31.95], [-3.89, -0.33, 30.35], [-5.57, -2.34, 28.78], [-6.87, -1.66, 26.17], [-4.47, -0.78, 24.68], [-7.33, -4.28, 49.05], [-5.62, -9.25, 47.41], [-6.47, -6.77, 45.38], [-7.3, -4.3, 43.77], [-5.6, -9.25, 42.16], [-6.44, -6.78, 40.17], [-7.29, -4.3, 38.53], [-9.02, -6.28, 35.59], [-6.45, -6.78, 33.95], [-7.31, -4.29, 31.95], [-4.75, -4.8, 30.35], [-6.64, -6.9, 28.64], [-7.19, -4.55, 24.95], [-4.09, -4.72, 24.5], [-10.74, -1.3, 49.05], [-9.02, -6.27, 47.41], [-9.87, -3.79, 45.38], [-10.7, -1.33, 43.77], [-9.0, -6.28, 42.16], [-9.85, -3.8, 40.17], [-10.69, -1.32, 38.53], [-12.42, -3.3, 35.59], [-9.86, -3.8, 33.95], [-10.71, -1.32, 31.95], [-8.15, -1.82, 30.35], [-9.86, -3.69, 28.71], [-11.18, -1.81, 26.94], [-8.93, -0.63, 23.85], [-11.59, -5.77, 49.05], [-3.92, -0.32, 47.41], [-10.72, -8.25, 45.38], [-11.55, -5.79, 43.77], [-3.9, -0.32, 42.16], [-10.7, -8.27, 40.17], [-11.55, -5.78, 38.53], [-13.27, -7.76, 35.59], [-10.71, -8.26, 33.95], [-11.56, -5.78, 31.95], [-9.0, -6.29, 30.35], [-10.62, -8.38, 28.77], [-12.46, -6.01, 26.75], [-10.19, -4.34, 24.51], [-3.08, -2.79, 49.05], [-13.28, -7.76, 47.41], [-14.12, -5.28, 45.38], [-3.04, -2.81, 43.77], [-13.26, -7.76, 42.16], [-14.1, -5.29, 40.17], [-3.04, -2.81, 38.53], [-4.76, -4.79, 35.59], [-14.11, -5.29, 33.95], [-3.05, -2.8, 31.95], [-12.4, -3.31, 30.35], [-14.12, -5.27, 29.11], [-1.92, -3.27, 26.56], [-13.4, -2.55, 23.7], [-15.84, -7.26, 49.05], [-8.17, -1.81, 47.41], [-14.97, -9.74, 45.38], [-15.8, -7.28, 43.77], [-8.15, -1.81, 42.16], [-14.95, -9.76, 40.17], [-15.8, -7.27, 38.53], [-5.61, -9.25, 35.59], [-14.96, -9.75, 33.95], [-15.81, -7.27, 31.95], [-13.25, -7.77, 30.35], [-14.94, -9.61, 28.68], [-15.38, -7.19, 27.12], [-12.09, -7.78, 24.06], [-8.18, -8.74, 49.05], [-12.42, -3.3, 47.41], [-1.36, -0.81, 45.38], [-8.15, -8.77, 43.77], [-12.41, -3.3, 42.16], [-1.34, -0.83, 40.17], [-8.14, -8.76, 38.53], [-3.91, -0.32, 35.59], [-1.35, -0.82, 33.95], [-8.16, -8.76, 31.95], [-5.6, -9.26, 30.35], [-1.2, -0.81, 28.94], [-8.43, -8.42, 26.79], [-5.94, -7.95, 24.13]], "largest_force_eV_per_A": 0.038}, "notes_on_the_results": {"warnings": ["Alone, the slab of MgB₇ has states deep in its gap, as a face that isn't fully reconstructed does. Its bare levels, the dipole and the work may therefore be far from a real surface's, and so may the line-up where the crystals hardly bond.", "Spin–orbit coupling may close or invert Bi₂GeTe₄'s gap, so its edges may be out by a few tenths of an eV.", "The joined cell has rearranged, moving an atom of Mg in MgB₇ by 1.6 Å and an atom of Te in Bi₂GeTe₄ by 2.3 Å, and another search could end elsewhere.", "The crystals have begun to react or mix, and the values include that. These atoms have lost at least half of their shortest bonds to their own crystal, and are bonded to the other: 2 Mg of MgB₇ (from B to Te), 4 Te of Bi₂GeTe₄ (from Bi to B) and 1 Bi of Bi₂GeTe₄ (from Te to B).", "Alone, the slab of MgB₇ has rearranged, moving an atom of Mg by 3.0 Å. Its bare levels are that slab's, and the work is measured against it.", "The comparison with measurements had no search of the whole zone, and took every spin–orbit shift from r²SCAN, so it doesn't test how the edges of Bi₂GeTe₄ are found here."]}, "run_times": ["structure search with the learned potential PET-MAD and D3 (354 atoms): 1,574 s on 16 vCPUs (AMD EPYC).", "r²SCAN+rVV10 potentials and edges of a bulk crystal in our DFT code, 2 runs (7 to 32 atoms): 7 to 11 s each on 16 vCPUs (AMD EPYC, Intel Xeon).", "HSE06 band edges of a bulk crystal in our DFT code, 2 runs (7 to 32 atoms): 14 to 22 s each on 16 vCPUs (AMD EPYC, Intel Xeon).", "r²SCAN+rVV10 relaxation of a slab in our DFT code, 3 runs (98 to 354 atoms): 55 to 1,725 s each on 16 vCPUs (AMD EPYC).", "r²SCAN+rVV10 single point of a slab in our DFT code, 3 runs (98 to 354 atoms): 53 to 458 s each on 16 vCPUs (AMD EPYC, Intel Xeon).", "HSE06 band edges of MgB₇, at listed points and over the zone, in our DFT code (32 atoms): 12 s on 16 vCPUs (Intel Xeon).", "HSE06 band edges of Bi₂GeTe₄, at listed points and over the zone, in our DFT code (7 atoms): 21 s on 16 vCPUs (Intel Xeon).", "HSE06 band edges of Bi₂GeTe₄ over the zone, without and with spin–orbit coupling, each started from r²SCAN, in our DFT code (7 atoms): 93 s on 16 vCPUs (Intel Xeon)."]}